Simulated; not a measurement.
{"subject": "a clean grain boundary", "material": "C (diamond)", "boundary": "Σ13 (510)[001] symmetric tilt boundary", "method": "Plane-wave PAW DFT in our DFT code, at 0 K, without vibrations or spin–orbit coupling. The cell is a periodic bicrystal of 116 atoms, with two equivalent boundaries about 10 Å apart. r²SCAN relaxed its atoms (to 0.01 eV/Å, from a shaken start in place of the program's test for saddles) and its third vector, with the other two held at r²SCAN's bulk lattice. The boundary's energy is the bicrystal's excess over the perfect crystal, on the same k-points in the plane. The work of separation is the energy to part one boundary into two faces in 2 times its repeat, so it has no plastic work and no larger reconstruction. The faces are as the cut leaves them, and may keep part of the boundary. They may also be rough, or rebuild within that repeat as they relax. r²SCAN relaxed the faces on a coarser mesh, and their energy is on one as fine as the bicrystal's. Wherever its k-points in the plane aren't the bicrystal's, the work counts from a further single point of the bicrystal on them. The values in HSE06 and PBEsol are single points on r²SCAN's structures, scaled evenly to each method's own bulk volume. The bicrystal's mesh has 12 k-points (8 in HSE06), a Gaussian smearing of 0.01 eV is extrapolated to none, and the smooth cutoff's middle is 450 eV in r²SCAN, 390 eV in HSE06 and 450 eV in PBEsol. The search for lower electronic states was on for these energies.", "search": "Potentials only proposed the structures. 1,675 trials, many with annealing, varied the grains' slide and the boundary's number of atoms, in repeats of up to 2 coincidence cells. Most ran on Tersoff's and Kumagai's potentials for silicon, scaled to this lattice, and the learned potential PET-MAD ranked the best. The first two searches, which were independent, ended on the same energy. r²SCAN relaxed 4 candidates, and this is the lowest that ended soundly, or the simplest within 0.003 J/m² plus 0.7% of it. The cut is the weakest that the potential found in 1,829 trials, in the boundary's own repeat and a larger one. It tried flat and wavy cuts, and others from annealing which side each atom goes to, on a fitted count of broken bonds.", "lab_check": "Our energies of semiconductors' boundaries have no lab check, as we found no usable measurement in Si or Ge.", "our_tests": "These are of samples from all our crystals. Of 62 boundaries searched again, about three times as long and from other seeds, 4 fell by 3 to 5% in energy and no other by over 1%. In 30, grains 1.7 times as thick changed the energy by 1.3% on average (at most 6.5%), and the excess volume by 0.03 Å (10% of its mean). Relaxing 13 again, with no symmetry and the program's own tolerances and test for saddles, left 12 within 0.5%, while one grain of the other transformed. On six, VASP's r²SCAN was within 3% of our DFT code's in the work of separation, and in the energy within 4%, or 0.003 J/m² for a twin of 0.02.", "doubts": ["Its work of separation is an upper bound, as a larger repeat or a further search may find a weaker cut.", "Some of these results are doubtful; see the notes after them."], "geometry": {"relation": "The upper grain is the lower one turned by 180° about the boundary's normal.", "disorientation_deg": 22.6, "lower_grain's_directions": {"x": "[001]", "y": "[1-50]"}, "r²SCAN_lattice_constants_A": [3.56, 3.56, 3.56], "in_series": ["symmetric tilt about [001], at 22.6° (the tilt angle, which is 0° on (100))"]}, "boundary_energy_J_m2": {"r²SCAN": 4.124, "HSE06": 4.209, "PBEsol": 3.941}, "r²SCAN_plain_faces": {"about": "r²SCAN relaxed the perfect crystal's slab, 14 Å thick or more and in its smallest repeat, at the flat cut on this plane that the potential found weakest. Where the grains' planes differ, it's the mean of their two slabs. The work to those faces is the work of that cleaving less the boundary's energy.", "work_of_cleaving_the_perfect_crystal_J_m2": 10.95, "work_of_separation_to_those_faces_J_m2": 6.83}, "r²SCAN_form": {"about": "A bond joins atoms within 1.93 Å. An atom is disturbed if its nearest shells, of twelve or more atoms, lie, as a root mean square, over a tenth of the shortest bond from their places in either grain. A hole's radius is the distance from its middle to the nearest nucleus. Counts are for one boundary.", "excess_volume_A3_per_A2": 0.25, "repeat_in_coincidence_cells": 1, "repeat's_area_A2": 32.3, "the_boundary's_plane_is": "no mirror or glide plane", "disturbed_atoms_per_nm2": 105.2, "net_bonds_missing_per_nm2": 0.0, "bonds_cut_in_separation_per_nm2": 24.8, "shortest_distances_A": {"bicrystal": {"C–C": 1.48}, "bulk": {"C–C": 1.54}}, "roomiest_hole's_radius_A": {"bicrystal": 1.77, "bulk": 1.54}}, "r²SCAN_sites": {"about": "The 12 most disturbed of the boundary's unlike sites, and then the bulk's.", "columns": ["element", "height_over_the_boundary_A", "in_each_repeat", "bonds", "shortest_bond_A", "mean_bond_A", "voronoi_volume_A3", "bader_charge_e"], "rows": [["C", 0.12, 2, 4, 1.49, 1.57, 5.9, 0.01], ["C", 1.52, 2, 4, 1.5, 1.57, 6.0, 0.01], ["C", 0.21, 2, 4, 1.5, 1.57, 5.9, 0.01], ["C", 0.35, 2, 4, 1.52, 1.58, 6.2, 0.01], ["C", 0.64, 2, 4, 1.48, 1.52, 5.5, 0.01], ["C", 1.3, 2, 4, 1.49, 1.56, 6.0, 0.01], ["C", 0.71, 2, 4, 1.58, 1.63, 6.7, -0.07], ["C", 2.22, 2, 4, 1.53, 1.56, 6.0, -0.02], ["C", 1.19, 2, 4, 1.49, 1.57, 6.0, -0.04], ["C", 1.85, 2, 4, 1.52, 1.56, 5.9, 0.01], ["C", 1.75, 2, 4, 1.53, 1.59, 6.1, -0.01], ["C", 2.52, 2, 4, 1.53, 1.54, 5.8, 0.01], ["C", "bulk", null, 4, 1.54, 1.54, 5.6, 0.0]]}, "band_edges_eV": {"about": "The bicrystal's levels are of its sampled k-points alone, which can miss their extremes by tenths of an eV, and a level within about 0.05 eV of an edge can't be told from it. The grains' edges are the perfect crystal's, aligned by the potentials at the atoms in their middles, and where the grains differ, the edge nearer to midgap is taken, and their offset alone narrows the cell's gap. A level beyond its edge, or a gap wider than the crystal's, comes from that sampling or the thin grains, and means only that no level was found in the gap there.", "r²SCAN": {"gap": 4.01, "the_perfect_crystal's_gap": 4.36, "highest_filled_level_over_the_valence_edge": -0.5, "lowest_empty_level_over_the_conduction_edge": -0.85}, "HSE06": {"gap": 5.03, "the_perfect_crystal's_gap": 5.33, "highest_filled_level_over_the_valence_edge": -0.51, "lowest_empty_level_over_the_conduction_edge": -0.8}, "PBEsol": {"gap": 3.7, "the_perfect_crystal's_gap": 4.04, "highest_filled_level_over_the_valence_edge": -0.47, "lowest_empty_level_over_the_conduction_edge": -0.81}}, "r²SCAN_other_forms": [{"repeat_in_coincidence_cells": 1, "boundary_energy_J_m2": 4.149, "excess_volume_A3_per_A2": 0.29}, {"repeat_in_coincidence_cells": 1, "boundary_energy_J_m2": 4.198, "excess_volume_A3_per_A2": 0.16}], "r²SCAN_structure": {"about": "The relaxed bicrystal, in Cartesian Å. One boundary lies at z = 10.37, and the other at about 0.", "cell": [[3.56, 0.0, 0.0], [0.0, 9.076, 0.0], [0.0, 0.0, 20.747]], "atoms": ["C 2.07 8.74 0.12", "C 1.57 2.12 0.21", "C 2.70 1.02 0.35", "C 3.18 7.75 0.64", "C 1.50 6.03 0.71", "C 0.76 8.62 1.19", "C 0.07 3.94 1.30", "C 1.22 2.76 1.52", "C 2.38 6.97 1.61", "C 3.40 0.70 1.75", "C 0.73 5.20 1.85", "C 2.43 3.50 2.22", "C 1.53 7.99 2.30", "C 0.60 1.79 2.52", "C 3.33 6.24 2.57", "C 2.44 0.01 2.87", "C 1.60 4.57 2.93", "C 3.26 2.77 3.29", "C 0.64 7.31 3.29", "C 1.54 1.07 3.56", "C 2.46 5.58 3.65", "C 3.32 8.39 3.95", "C 0.65 3.84 3.96", "C 2.40 2.09 4.32", "C 1.55 6.62 4.33", "C 0.65 0.36 4.63", "C 3.33 4.88 4.69", "C 2.44 7.69 5.00", "C 1.53 3.14 5.02", "C 3.31 1.40 5.35", "C 0.66 5.92 5.37", "C 1.55 8.74 5.69", "C 2.43 4.18 5.74", "C 3.33 6.99 6.04", "C 0.62 2.45 6.06", "C 2.43 0.70 6.41", "C 1.54 5.23 6.42", "C 0.68 8.04 6.73", "C 3.32 3.47 6.81", "C 2.42 6.30 7.08", "C 1.48 1.77 7.09", "C 3.38 9.04 7.44", "C 0.66 4.53 7.50", "C 1.55 7.38 7.80", "C 2.38 2.75 7.85", "C 3.31 5.63 8.08", "C 0.65 1.04 8.16", "C 2.51 8.41 8.52", "C 1.62 3.84 8.62", "C 0.60 6.64 8.76", "C 3.00 1.78 8.85", "C 1.85 0.60 9.07", "C 2.54 5.00 9.19", "C 3.28 7.59 9.66", "C 1.40 5.86 9.74", "C 0.92 3.51 10.02", "C 3.35 2.41 10.17", "C 0.29 4.88 10.25", "C 1.49 0.34 10.49", "C 1.99 6.95 10.58", "C 0.86 8.05 10.73", "C 0.38 1.32 11.01", "C 2.06 3.05 11.09", "C 2.80 0.46 11.56", "C 3.49 5.14 11.68", "C 2.34 6.32 11.89", "C 1.18 2.10 11.98", "C 0.16 8.38 12.12", "C 2.83 3.87 12.22", "C 1.13 5.58 12.59", "C 2.03 1.09 12.67", "C 2.96 7.29 12.90", "C 0.23 2.84 12.95", "C 1.12 9.07 13.25", "C 1.96 4.50 13.31", "C 0.30 6.31 13.66", "C 2.92 1.76 13.67", "C 2.02 8.01 13.94", "C 1.10 3.50 14.02", "C 0.24 0.69 14.32", "C 2.91 5.24 14.34", "C 1.16 6.98 14.69", "C 2.01 2.45 14.71", "C 2.91 8.72 15.01", "C 0.23 4.20 15.06", "C 1.12 1.38 15.37", "C 2.03 5.93 15.39", "C 0.25 7.68 15.73", "C 2.90 3.15 15.75", "C 2.01 0.34 16.06", "C 1.13 4.90 16.11", "C 0.23 2.09 16.41", "C 2.94 6.63 16.43", "C 1.13 8.38 16.78", "C 2.02 3.85 16.80", "C 2.88 1.04 17.10", "C 0.24 5.61 17.18", "C 1.14 2.77 17.45", "C 2.08 7.31 17.46", "C 0.18 0.03 17.81", "C 2.90 4.55 17.87", "C 2.01 1.70 18.17", "C 1.18 6.33 18.22", "C 0.25 3.45 18.45", "C 2.91 8.04 18.53", "C 1.05 0.66 18.90", "C 1.94 5.24 19.00", "C 2.96 2.43 19.14", "C 0.56 7.30 19.23", "C 1.71 8.48 19.44", "C 1.02 4.08 19.56", "C 0.28 1.49 20.03", "C 2.16 3.21 20.11", "C 2.64 5.56 20.39", "C 0.21 6.66 20.54", "C 3.27 4.20 20.63"]}, "notes_on_the_results": {"doubts": ["Few or none of the search's random starts led straight to this form, so a lower one may well exist.", "In r²SCAN, HSE06 and PBEsol the cleaved cell is spin-polarised."]}, "run_times": ["search for the boundary's low forms, on Tersoff's potential for silicon (in LAMMPS) and the learned potential PET-MAD: 1,446 s on 16 vCPUs (AMD EPYC).", "search for the boundary's low forms, on Kumagai's potential for silicon (in LAMMPS) and the learned potential PET-MAD: 1,369 s on 16 vCPUs (Intel Xeon).", "r²SCAN relaxation of the bulk, in our DFT code (2 atoms): 4 s on 16 vCPUs (AMD EPYC).", "r²SCAN relaxation of one form of the boundary, with single points of it and of the perfect crystal, in our DFT code, 3 runs (116 atoms): 69 to 525 s each on 16 vCPUs (Intel Xeon).", "r²SCAN relaxation of one form of the boundary, with single points of it and of the perfect crystal, in our DFT code (232 atoms): 57 s on 32 vCPUs (Intel Xeon).", "r²SCAN single points of the bicrystal and the perfect crystal, in our DFT code, 3 runs (116 atoms): 56 to 110 s each on 16 vCPUs (Intel Xeon).", "search for the weakest cut, on the learned potential PET-MAD, 2 runs (116 to 232 atoms): 104 to 277 s each on 16 vCPUs (AMD EPYC, Intel Xeon).", "r²SCAN relaxation and single point of the cleaved cell, in our DFT code, 2 runs (82 to 116 atoms): 670 to 883 s each on 16 vCPUs (Intel Xeon).", "search for the weakest cut, by annealing on broken bonds and then on the learned potential PET-MAD, 6 runs (116 to 232 atoms): 154 to 487 s each on 16 vCPUs (AMD EPYC, Intel Xeon).", "r²SCAN relaxation and single point of the cleaved cell, in our DFT code (232 atoms): 92 s on one H100.", "r²SCAN single point of the bicrystal, on the k-points of its wider cleaved cell, in our DFT code (116 atoms): 16 s on one H100.", "HSE06 relaxation of the bulk, in our DFT code (2 atoms): 16 s on 16 vCPUs (AMD EPYC).", "HSE06 single points of the bicrystal and the perfect crystal, in our DFT code (116 atoms): 24 s on one H100.", "HSE06 single point of the cleaved cell, in our DFT code (232 atoms): 97 s on one H100.", "PBEsol relaxation of the bulk, in our DFT code (2 atoms): 5 s on 16 vCPUs (AMD EPYC).", "PBEsol single points of the bicrystal and the perfect crystal, in our DFT code (116 atoms): 66 s on 16 vCPUs (Intel Xeon).", "PBEsol single point of the cleaved cell, in our DFT code (232 atoms): 24 s on one H100.", "PBEsol single point of the bicrystal, on the k-points of its wider cleaved cell, in our DFT code (116 atoms): 9 s on one H100.", "search for the perfect crystal's weakest flat cut, on the learned potential PET-MAD (82 atoms): 55 s on 8 vCPUs (AMD EPYC)."]}